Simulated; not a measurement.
{"property": "segregation of a dopant, solute or vacancy to a planar fault", "host": "TaSi2", "host_structure": "C40", "fault": "stacking fault on (0 0 0 1), with a shift of 1/6[2 -1 -1 0]", "guest": "Ge on a site of Si", "series": ["Guests on sites of Si at the stacking fault on (0 0 0 1), with a shift of 1/6[2 -1 -1 0] in C40 TaSi2"], "definition": "A segregation energy is that of the cell with the guest at a site, less that with it at the reference, 12.1 Å from the fault's middle. A negative one means that the fault binds the guest.", "method": "r²SCAN, with plane waves and PAW, in a fixed periodic cell of 144 sites, in which the faults lie 26 Å apart and the guest 9.6 Å from its images. The learned potential PET-MAD, which knows no charge, relaxed 15 starts, with the guest or its neighbours pushed off each site. r²SCAN relaxed every atom, from each ideal site, keeping each start's symmetry. The plane waves faded out smoothly about a cutoff of 360 eV, with Gaussian smearing of 0.2 eV, and energies are taken to zero width. It was relaxed on 3×3×1 k-points, and its energy is on 8×8×2. The DFT code's search for lower electronic states ran on each final structure, on the coarser mesh, and included magnetic ones. PBEsol and RPBE repeated the main sites as single points on r²SCAN's structures, at 300 and 300 eV. The structures were scaled by 0.998 for PBEsol and 1.011 for RPBE, which brings the pure host to that functional's own volume. There is no spin–orbit coupling, and no vibration or temperature. Neighbours are listed out to 3.11 Å, or to 1.22 times the nearest one's distance if that is more.", "known_errors": "These segregation energies haven't been checked against measurements. Wider or longer cells, or denser k-meshes, moved the energies of ten substitutional solutes in nonmagnetic elemental metals by 0.005 eV (5%) on average, and at most by 0.02. Larger cells weren't tried in compounds. A search with three times the starts and no symmetry changed one of 13 cases drawn at random, none of them an interstitial, by over 0.01 eV. That was Ni in TiN, by 0.06, which can leave its site in several directions. A metal's expansion is an estimate, corrected by the finer mesh's stress and a guessed stiffness, and can differ by 0.05 Å from its relaxed structure's.", "segregation_energy_on_the_site_nearest_the_fault's_middle_eV": {"r2SCAN": -0.044, "PBEsol": -0.04, "RPBE": -0.043}, "agreement": "The methods agree on the sign. They span 0.004, or 9% of their mean size.", "lowest_site_near_the_fault": {"height_ang": 1.13, "segregation_energy_eV": {"r2SCAN": -0.071, "PBEsol": -0.062, "RPBE": -0.079}}, "sites": [{"height_ang": -1.11, "segregation_energy_eV": {"r2SCAN": -0.044, "PBEsol": -0.04, "RPBE": -0.043}, "r2SCAN": {"without_the_guest": {"neighbours_ang": "2 Si at 2.553, 1 Si at 2.600, 1 Ta at 2.623, 1 Ta at 2.635, 1 Ta at 2.698, 1 Ta at 2.718, 1 Si at 2.848, 1 Ta at 2.861, 1 Si at 2.885", "bader_charge_e": -0.46}, "neighbours_ang": "1 Si at 2.593, 1 Si at 2.605, 1 Si at 2.638, 1 Ta at 2.639, 1 Ta at 2.654, 1 Ta at 2.728, 1 Ta at 2.740, 1 Ta at 2.854, 1 Si at 2.862, 1 Si at 2.890", "move_off_the_site_ang": 0.01, "bader_charge_e": -0.51, "segregation_on_the_coarser_mesh_eV": -0.04}}, {"height_ang": 1.13, "segregation_energy_eV": {"r2SCAN": -0.071, "PBEsol": -0.062, "RPBE": -0.079}, "r2SCAN": {"without_the_guest": {"neighbours_ang": "2 Si at 2.601, 1 Ta at 2.662, 1 Ta at 2.677, 1 Si at 2.707, 2 Ta at 2.745, 2 Si at 2.784, 1 Ta at 2.783", "bader_charge_e": -0.48}, "neighbours_ang": "2 Si at 2.633, 1 Ta at 2.684, 1 Ta at 2.702, 1 Si at 2.737, 1 Ta at 2.751, 1 Ta at 2.769, 1 Ta at 2.805, 1 Si at 2.810, 1 Si at 2.816", "move_off_the_site_ang": 0.01, "bader_charge_e": -0.52, "segregation_on_the_coarser_mesh_eV": -0.071}}, {"height_ang": -3.31, "segregation_energy_eV": {"r2SCAN": 0.02}, "r2SCAN": {"without_the_guest": {"neighbours_ang": "1 Si at 2.538, 1 Si at 2.553, 1 Si at 2.574, 1 Ta at 2.582, 1 Ta at 2.606, 2 Ta at 2.713, 1 Ta at 2.849, 1 Si at 2.850, 1 Si at 2.858", "bader_charge_e": -0.48}, "neighbours_ang": "1 Si at 2.581, 1 Si at 2.597, 1 Ta at 2.601, 1 Ta at 2.623, 1 Si at 2.631, 2 Ta at 2.739, 1 Ta at 2.840, 1 Si at 2.859, 1 Si at 2.864", "move_off_the_site_ang": 0.02, "bader_charge_e": -0.54, "segregation_on_the_coarser_mesh_eV": 0.02}}, {"height_ang": -12.06, "segregation_energy_eV": {"r2SCAN": 0.001}, "r2SCAN": {"without_the_guest": {"neighbours_ang": "2 Si at 2.549, 2 Ta at 2.604, 1 Si at 2.622, 2 Ta at 2.724, 1 Ta at 2.825, 2 Si at 2.828", "bader_charge_e": -0.47}, "neighbours_ang": "2 Si at 2.593, 2 Ta at 2.623, 1 Si at 2.673, 2 Ta at 2.748, 1 Ta at 2.822, 2 Si at 2.838", "move_off_the_site_ang": 0.02, "bader_charge_e": -0.53, "segregation_on_the_coarser_mesh_eV": 0.001}}, {"height_ang": 12.11, "role": "the reference", "stands_at_eV": 0.0, "r2SCAN": {"without_the_guest": {"neighbours_ang": "2 Si at 2.550, 2 Ta at 2.604, 1 Si at 2.623, 2 Ta at 2.724, 1 Ta at 2.825, 2 Si at 2.827", "bader_charge_e": -0.47}, "neighbours_ang": "2 Si at 2.593, 2 Ta at 2.622, 1 Si at 2.674, 2 Ta at 2.748, 1 Ta at 2.821, 2 Si at 2.838", "move_off_the_site_ang": 0.02, "bader_charge_e": -0.53}}], "change_in_the_fault's_energy_for_each_percent_of_those_sites_mJ_per_m2": {"about": "It's an estimate for dilute guests spread at random, with no segregation. One part sums the energies on the 3 atomic planes of Si nearest the fault, and is uncertain by about 0.2, from the reference alone. The other is from the fault's own stress, as each per cent changes the lattice by +0.035%, taken as alike along all axes.", "r2SCAN": 0.3, "its_parts": {"from_the_sites": -1.5, "from_the_lattice": 1.9}}, "relaxation_volume_at_the_reference_from_the_cell's_pressure_r2SCAN_ang3": 2.3, "clean_fault_r2SCAN": {"energy_mJ_per_m2": 368, "expansion_along_the_normal_ang": 0.12, "volume_for_each_site_ang3": 14.46}, "perfect_crystal_r2SCAN": {"space_group": "P6_222 (180)", "unstrained_cell_to_which_the_indices_refer": {"a_ang": 4.776, "b_ang": 4.776, "c_ang": 6.558, "alpha": 90.0, "beta": 90.0, "gamma": 120.0}, "bulk_modulus_at_fixed_shape_and_sites_GPa": 196}, "structures_r2SCAN": {"about": "The atoms are those nearest the guest, in Å from it, with z along the fault's normal.", "cell_ang": [[9.552, 0.0, 0.0], [-4.776, 8.273, 0.0], [-1.194, 2.068, 26.35]], "at_a_height_of_-1.11_ang": ["Ge 0.000 0.000 0.000", "Si -1.214 -0.522 -2.231", "Si 0.018 -2.605 0.003", "Si 1.216 -0.588 2.266", "Ta 1.210 0.785 -2.210", "Ta -1.194 0.779 2.239", "Ta -2.395 -1.303 -0.053", "Ta 2.409 -1.305 -0.047", "Ta 0.005 2.854 -0.050", "Si -2.385 1.581 0.009", "Si 2.420 1.580 -0.005", "Si -1.188 -2.004 2.238", "Si -1.188 2.064 -2.204", "Si 1.205 -2.071 -2.203", "Si 1.201 2.128 2.239", "Ta -1.189 -3.358 -2.192", "Ta 1.202 -3.360 2.224", "Si 3.587 -0.510 -2.204", "Si -3.575 -0.578 2.239", "Ta -3.576 0.777 -2.190", "Ta 3.589 0.775 2.223", "Si -1.190 3.559 2.242", "Si 1.200 3.626 -2.206", "Si -0.016 0.012 4.465", "Ta 0.008 -1.290 -4.387", "Si -0.055 1.438 -4.391", "Si 3.593 -2.009 2.243"], "at_the_reference": ["Ge 0.000 0.000 0.000", "Si -0.021 1.344 2.216", "Si -1.175 -0.654 -2.218", "Ta 0.040 -1.416 2.207", "Ta 1.247 0.673 -2.206", "Si -2.315 1.338 0.000", "Ta -2.360 -1.408 -0.002", "Ta 0.040 2.748 0.002", "Ta 2.443 -1.410 0.000", "Si 0.104 -2.835 0.008", "Si 2.508 1.328 -0.009", "Si -2.287 0.008 2.186", "Si -1.149 1.977 -2.188", "Si 2.491 0.008 2.187", "Si 1.239 -2.161 -2.189", "Ta -3.539 0.664 -2.189", "Ta -2.345 2.734 2.191", "Ta -1.151 -3.469 -2.186", "Ta 2.429 2.732 2.188", "Si 2.370 -2.817 2.191", "Si 3.625 -0.644 -2.193", "Si -2.405 -2.817 2.188", "Si 1.237 3.492 -2.190", "Si -1.153 -0.647 4.379", "Si -0.013 1.320 -4.384", "Ta 1.237 0.662 4.378", "Ta 0.046 -1.403 -4.379", "Si 3.631 1.979 -2.194", "Si 0.103 4.150 2.190"]}, "run_times": ["r²SCAN relaxation of the perfect crystal, in the DFT code (9 atoms): 55 s on 8 vCPUs (AMD EPYC).", "a search of a boundary's structures on the learned potential PET-MAD (36 atoms): 29 s on 16 vCPUs (AMD EPYC).", "r²SCAN relaxation of a fault, with single points of it and of the perfect crystal, in the DFT code (36 atoms): 494 s on 16 vCPUs (AMD EPYC).", "a search of a guest's sites and forms on the learned potential PET-MAD (144 atoms): 39 s on 16 vCPUs (Intel Xeon).", "r²SCAN runs of the wide cell without a guest, in the DFT code, 2 runs (144 atoms): 450 to 1,024 s each on 16 vCPUs (Intel Xeon, Intel Xeon 6975P-C).", "r²SCAN relaxation and single point of a guest at one site, in the DFT code, 5 runs (144 atoms): 1,248 to 2,906 s each on 16 vCPUs (AMD EPYC, AMD EPYC 9755, Intel Xeon, Intel Xeon 6975P-C).", "PBEsol search for the perfect crystal's volume, in the DFT code (9 atoms): 19 s on 8 vCPUs (AMD EPYC).", "PBEsol single points on r²SCAN's structures, in the DFT code, 3 runs (144 atoms): 912 to 1,051 s each on 16 vCPUs (AMD EPYC 9755, Intel Xeon Platinum 8375C, Intel Xeon Platinum 8488C).", "RPBE search for the perfect crystal's volume, in the DFT code (9 atoms): 19 s on 8 vCPUs (AMD EPYC).", "RPBE single points on r²SCAN's structures, in the DFT code, 3 runs (144 atoms): 703 to 1,133 s each on 16 vCPUs (AMD EPYC 9755, Intel Xeon 6975P-C, Intel Xeon Platinum 8488C)."]}